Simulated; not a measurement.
{"material": "I222 Ag₂BaSnS₄(010) on Fm-3m Mg₂Ge(111)", "family": "junctions of semiconductors and insulators", "design": {"substrate": "Mg2Ge", "film": "Ag2BaSnS4", "fit": 1}, "method": "One abrupt interface between two stoichiometric slabs in vacuum, at 0 K, with the film strained to the substrate. Indices are on the axes of each space group's standard setting. Each crystal was relaxed beforehand in r²SCAN+rVV10 in VASP. The learned potential PET-MAD ranked its faces and endings, and with D3 chose the arrangement, and but for magnetic metals and some other magnets set the film's thinning and inner displacements and each slab's far face, which DFT holds as they are. r²SCAN+rVV10 in our DFT code (PAW, 480 eV, dipole correction) relaxed up to 6 Å on each side of the interface, and the same atoms of each slab alone, for up to three pairs of endings. The values are those of the pair with the highest work of separation less the cost of its two cuts, which is the potential's less what the bare slabs gain in DFT. Band edges are those of the unstrained bulk crystals in HSE06, plus any spin–orbit shift from r²SCAN in VASP, lined up by the atoms' potentials in each slab's middle, and followed to the interface along any field there.", "check_against_measurements": {"summary": "The valence offsets were compared with published measurements on 103 pairs, whatever face was measured, and the conduction offsets on 40, many of them derived from measured gaps. They were 0.91 and 0.93 eV off (root mean square). Half of the valence offsets were within 0.38 eV, but 19 missed by over 1 eV, and the worst by 3.9 eV. Sorted afterwards, those with a face that is said to be made neutral by a partly filled plane, or with a warning of a field, did no better than predicting no change, and those with a gap of over 6 eV were about 1.2 eV off. The work and the dipole are unchecked. About a fifth of the library was added after this comparison: most of its magnets, ordered alloys and semimetals, every crystal of over 24 atoms, and those with Pr, Nd or a noble gas.", "properties": {"valence offset": {"bar": "missed, with a mean error in a change of 0.92 eV, against a bar of 0.35 and 1.76 for predicting no change", "least_change_taken_as_resolved": "0.95 eV"}, "conduction offset": {"bar": "missed, with a mean error in a change of 0.70 eV, against a bar of 0.35 and 1.42 for predicting no change", "least_change_taken_as_resolved": "0.95 eV"}}}, "known_limit": "Our DFT code often warns that a k-mesh, which is shifted off Γ, lacks the crystal's symmetry. For 107 bulk crystals with that warning, the HSE06 gaps were within 0.1 eV of VASP's. Its effect on the slabs is untested.", "warnings": ["Nothing tests how far the two crystals would react in time, or whether this interface could be grown. Other faces, endings or oxygen contents can give very different values."], "caution": "Some of these results are doubtful; see the notes after them.", "substrate": {"formula": "Mg2Ge", "space_group": "Fm-3m", "lattice_lengths_A": [6.343, 6.343, 6.343], "face": "(111)", "cells_in_the_ending": 1, "outer_planes_before_relaxing": "Mg, Ge at 0.9 Å, Mg at 1.8 Å", "on_the_relaxed_bare_face": "each element's outermost atom lies at a depth of 0.0 Å for Mg and 0.7 Å for Ge", "hse06_gap_eV": 0.42, "r2scan_rvv10_gap_without_spin_orbit_coupling_eV": 0.39, "spin_orbit_coupling_included": true, "bare_ionisation_energy_eV": 3.28, "bare_electron_affinity_eV": 2.86}, "film": {"formula": "Ag2BaSnS4", "space_group": "I222", "lattice_lengths_A": [6.845, 7.15, 8.089], "face": "(010)", "cells_in_the_ending": 1, "outer_planes_before_relaxing": "S₂, Ag₂BaSn at 1.4 Å, S₂ at 2.8 Å", "on_the_relaxed_bare_face": "each element's outermost atom lies at a depth of 0.0 Å for S, 1.3 Å for Sn, 1.5 Å for Ag and 1.6 Å for Ba", "note": "The lattice lengths are the unstrained crystal's, and the bare levels the strained film's.", "hse06_gap_eV": 1.32, "r2scan_rvv10_gap_without_spin_orbit_coupling_eV": 0.72, "spin_orbit_coupling_included": true, "bare_ionisation_energy_eV": 5.52, "bare_electron_affinity_eV": 4.2}, "fit": "2 cells of Ag₂BaSnS₄(010) on 6 of Mg₂Ge(111), with [001] along [1-21], in 104.5 Å² and 238 atoms; the film is strained by −1.7% and −4.0% in the plane and +3.4% along its normal", "values": {"valence_offset_eV": -1.26, "conduction_offset_eV": -0.37, "work_of_separation_J_per_m2": 0.46, "shortest_distance_across_A": 2.54, "interface_dipole_eV": 0.98, "alignment": "staggered (type II), with the lower conduction edge in Ag₂BaSnS₄ and the higher valence edge in Mg₂Ge"}, "standard_errors": {"valence_offset_eV": 0.2, "conduction_offset_eV": 0.2, "interface_dipole_eV": 0.2}, "definitions": {"valence_offset_eV": "The film's valence edge less the substrate's.", "conduction_offset_eV": "The film's conduction edge less the substrate's.", "work_of_separation_J_per_m2": "The energy to part the interface into two relaxed slabs, with the film still strained.", "shortest_distance_across_A": "The shortest distance between an atom of the substrate and one of the film.", "interface_dipole_eV": "How far joining raises the film's levels against the substrate's, from where a common vacuum level puts them.", "standard_errors": "Rough allowances for tied endings, a field in a slab, charge in r²SCAN's bands or a semimetal's gap on the k-mesh. They aren't statistical, and leave out the method's own error."}, "search": ["the learned potential PET-MAD, with D3's dispersion, relaxed 32 placings, and has a work of separation of 0.60 J/m² for this one", "Mg₂Ge ends, before relaxing and in one cell of its face, in Mg, Ge at 0.9 Å, Mg at 1.8 Å", "Ag₂BaSnS₄ ends, before relaxing and in one cell of its face, in S₂, Ag₂BaSn at 1.4 Å, S₂ at 2.8 Å", "Ag₂BaSnS₄ is chiral, and the search may have laid it in either hand"], "other_endings": [], "bonding": "shortest distance across 2.54 Å (S–Mg, the film's atom first); contacts within 1.17 times their covalent radii and 0.7 Å of both atoms' shortest: S–Mg 3.8 per nm² at 2.54–2.59 Å", "structure": {"cell_A": [[0.0, 7.768, 0.0], [-13.454, 0.0, 0.0], [0.0, 0.0, 64.8]], "symbols": "Mg Ge Mg Mg Ge Mg Mg Ge Mg Mg Ge Mg Mg Ge Mg Mg Ge Mg Mg Ge Mg Mg Ge Mg Mg Ge Mg Mg Ge Mg Mg Ge Mg Mg Ge Mg Mg Ge Mg Mg Ge Mg Mg Ge Mg Mg Ge Mg Mg Ge Mg Mg Ge Mg Mg Ge Mg Mg Ge Mg Mg Ge Mg Mg Ge Mg Mg Ge Mg Mg Ge Mg Mg Ge Mg Mg Ge Mg Mg Ge Mg Mg Ge Mg Mg Ge Mg Mg Ge Mg Mg Ge Mg Mg Ge Mg Mg Ge Mg Mg Ge Mg Mg Ge Mg Mg Ge Mg Mg Ge Mg Mg Ge Mg Mg Ge Mg Mg Ge Mg Mg Ge Mg Mg Ge Mg S S Ag Ag Ba Sn S S S S Ag Ag Ba Sn S S S S Ag Ag Ba Sn S S S S Ag Ag Ba Sn S S S S Ag Ag Ba Sn S S S S Ag Ag Ba Sn S S S S Ag Ag Ba Sn S S S S Ag Ag Ba Sn S S S S Ag Ag Ba Sn S S S S Ag Ag Ba Sn S S S S Ag Ag Ba Sn S S S S Ag Ag Ba Sn S S S S Ag Ag Ba Sn S S S S Ag Ag Ba Sn S S", "substrate_atoms": 126, "positions_from_the_learned_potential_A": [[-8.97, 2.59, 6.78], [-8.97, 7.77, 7.48], [-6.73, 1.3, 8.48], [-8.97, 7.77, 10.28], [-6.73, 1.29, 11.22], [-8.97, 2.59, 12.12], [-6.73, 1.29, 13.95], [-8.97, 2.59, 14.87], [-8.97, -0.0, 15.78], [-8.97, 2.59, 17.61], [-8.97, -0.0, 18.53], [-6.73, 1.29, 19.44], [-8.97, -0.0, 21.28], [-6.73, 1.29, 22.19], [-8.97, 2.59, 23.11], [-6.73, 1.29, 24.94], [-8.98, 2.59, 25.84], [-8.98, 0.02, 26.85], [-8.98, 2.6, 28.66], [-8.96, 0.03, 29.68], [-6.64, 1.34, 30.43], [-11.21, 6.47, 6.78], [-11.21, 3.88, 7.48], [-8.97, 5.18, 8.48], [-11.21, 3.88, 10.28], [-8.97, 5.18, 11.22], [-11.21, 6.47, 12.12], [-8.97, 5.18, 13.95], [-11.21, 6.47, 14.87], [-11.21, 3.88, 15.78], [-11.21, 6.47, 17.61], [-11.21, 3.88, 18.53], [-8.97, 5.18, 19.44], [-11.21, 3.88, 21.28], [-8.97, 5.18, 22.19], [-11.21, 6.47, 23.11], [-8.97, 5.18, 24.94], [-11.21, 6.49, 25.85], [-11.2, 3.92, 26.83], [-11.19, 6.5, 28.72], [-11.21, 3.93, 29.58], [-8.9, 5.15, 30.52], [-4.49, 2.59, 6.78], [-4.49, 7.77, 7.48], [-2.24, 1.3, 8.48], [-4.48, 7.77, 10.28], [-2.24, 1.29, 11.22], [-4.48, 2.59, 12.12], [-2.24, 1.29, 13.95], [-4.48, 2.59, 14.87], [-4.48, -0.0, 15.78], [-4.48, 2.59, 17.61], [-4.48, -0.0, 18.53], [-2.24, 1.29, 19.44], [-4.48, -0.0, 21.28], [-2.24, 1.29, 22.19], [-4.48, 2.59, 23.11], [-2.24, 1.29, 24.94], [-4.49, 2.57, 25.79], [-4.48, 7.74, 26.77], [-4.51, 2.56, 28.53], [-4.47, 7.73, 29.51], [-2.27, 1.28, 30.28], [-6.73, 6.47, 6.78], [-6.73, 3.88, 7.48], [-4.48, 5.18, 8.48], [-6.73, 3.88, 10.28], [-4.48, 5.18, 11.22], [-6.73, 6.47, 12.12], [-4.48, 5.18, 13.95], [-6.73, 6.47, 14.87], [-6.73, 3.88, 15.78], [-6.73, 6.47, 17.61], [-6.73, 3.88, 18.53], [-4.48, 5.18, 19.44], [-6.73, 3.88, 21.28], [-4.48, 5.18, 22.19], [-6.73, 6.47, 23.11], [-4.48, 5.18, 24.94], [-6.74, 6.48, 25.83], [-6.74, 3.89, 26.77], [-6.77, 6.49, 28.63], [-6.71, 3.89, 29.46], [-4.48, 5.14, 30.22], [-0.0, 2.59, 6.78], [-0.0, 7.77, 7.48], [-11.21, 1.3, 8.48], [-13.45, 7.77, 10.28], [-11.21, 1.29, 11.22], [-0.0, 2.59, 12.12], [-11.21, 1.29, 13.95], [0.0, 2.59, 14.87], [0.0, 0.0, 15.78], [0.0, 2.59, 17.61], [0.0, 0.0, 18.53], [-11.21, 1.29, 19.44], [0.0, 0.0, 21.28], [-11.21, 1.29, 22.19], [0.0, 2.59, 23.11], [-11.21, 1.29, 24.94], [-13.45, 2.59, 25.83], [-13.45, 7.77, 26.82], [-13.42, 2.59, 28.62], [-0.01, 7.77, 29.59], [-11.25, 1.38, 30.51], [-2.24, 6.47, 6.78], [-2.24, 3.88, 7.48], [-13.45, 5.18, 8.48], [-2.24, 3.88, 10.28], [-13.45, 5.18, 11.22], [-2.24, 6.47, 12.12], [-0.0, 5.18, 13.95], [-2.24, 6.47, 14.87], [-2.24, 3.88, 15.78], [-2.24, 6.47, 17.61], [-2.24, 3.88, 18.53], [-0.0, 5.18, 19.44], [-2.24, 3.88, 21.28], [0.0, 5.18, 22.19], [-2.24, 6.47, 23.11], [0.0, 5.18, 24.94], [-2.23, 6.47, 25.81], [-2.25, 3.86, 26.76], [-2.21, 6.46, 28.58], [-2.28, 3.84, 29.47], [-0.05, 5.15, 30.42], [-7.88, 1.81, 58.02], [-5.24, 4.82, 58.01], [-3.32, 4.75, 56.55], [-3.06, 1.86, 56.54], [-6.57, 7.19, 56.42], [-6.56, 3.31, 56.72], [-5.11, 2.0, 55.25], [-8.01, 4.62, 55.25], [-4.59, 5.84, 54.23], [-8.53, 0.79, 54.22], [-6.52, 0.92, 52.85], [-6.59, 5.69, 52.85], [-3.2, 3.31, 52.86], [-3.2, 7.19, 52.83], [-8.55, 5.85, 51.4], [-4.58, 0.77, 51.4], [-7.94, 1.96, 50.56], [-5.18, 4.66, 50.56], [-3.19, 4.79, 49.13], [-3.2, 1.83, 49.13], [-6.56, 7.19, 49.13], [-6.56, 3.31, 49.13], [-5.18, 1.96, 47.71], [-7.94, 4.65, 47.7], [-4.58, 5.85, 46.86], [-8.55, 0.78, 46.86], [-6.56, 0.91, 45.44], [-6.56, 5.71, 45.44], [-3.2, 3.31, 45.43], [-3.2, 7.19, 45.44], [-8.55, 5.85, 44.01], [-4.58, 0.77, 44.01], [-7.94, 1.96, 43.17], [-5.18, 4.66, 43.17], [-3.19, 4.79, 41.74], [-3.2, 1.83, 41.74], [-6.56, 7.19, 41.74], [-6.56, 3.31, 41.74], [-5.18, 1.96, 40.31], [-7.94, 4.65, 40.31], [-4.58, 5.85, 39.47], [-8.55, 0.78, 39.47], [-6.49, 0.94, 38.13], [-6.61, 5.73, 38.16], [-3.2, 3.31, 38.05], [-3.2, 7.2, 38.04], [-8.53, 5.81, 36.67], [-4.55, 0.84, 36.6], [-7.92, 2.17, 35.71], [-4.99, 4.64, 35.26], [-3.0, 4.76, 33.91], [-3.38, 1.86, 33.82], [-6.61, 7.26, 34.66], [-6.68, 3.41, 34.04], [-5.53, 1.72, 32.71], [-8.11, 5.09, 32.94], [-1.16, 1.81, 58.02], [-11.96, 4.82, 58.01], [-10.05, 4.75, 56.55], [-9.79, 1.86, 56.54], [-13.29, 7.19, 56.42], [-13.29, 3.31, 56.72], [-11.84, 2.0, 55.25], [-1.28, 4.62, 55.25], [-11.32, 5.84, 54.23], [-1.8, 0.79, 54.22], [-13.25, 0.92, 52.85], [-13.32, 5.69, 52.85], [-9.93, 3.31, 52.86], [-9.92, 7.19, 52.83], [-1.82, 5.85, 51.4], [-11.3, 0.77, 51.4], [-1.21, 1.96, 50.56], [-11.91, 4.66, 50.56], [-9.92, 4.79, 49.13], [-9.93, 1.83, 49.13], [-13.29, 7.19, 49.13], [-13.29, 3.31, 49.13], [-11.91, 1.96, 47.71], [-1.21, 4.65, 47.7], [-11.3, 5.85, 46.86], [-1.82, 0.78, 46.86], [-13.28, 0.91, 45.44], [-13.29, 5.71, 45.44], [-9.93, 3.31, 45.43], [-9.92, 7.19, 45.44], [-1.82, 5.85, 44.01], [-11.3, 0.77, 44.01], [-1.21, 1.96, 43.17], [-11.91, 4.66, 43.17], [-9.92, 4.79, 41.74], [-9.93, 1.83, 41.74], [-13.29, 7.19, 41.74], [-13.29, 3.31, 41.74], [-11.91, 1.96, 40.31], [-1.21, 4.65, 40.31], [-11.3, 5.85, 39.47], [-1.82, 0.78, 39.47], [-13.23, 0.88, 38.16], [-13.36, 5.66, 38.13], [-9.92, 3.31, 38.14], [-9.93, 7.2, 38.07], [-1.86, 5.78, 36.61], [-11.31, 0.82, 36.67], [-1.46, 1.97, 35.26], [-11.93, 4.46, 35.74], [-9.96, 4.81, 34.43], [-9.88, 1.84, 34.38], [-13.24, 7.14, 34.67], [-13.19, 3.21, 34.09], [-11.77, 1.54, 32.97], [-0.86, 4.93, 32.8]], "relaxed_positions_A": [[-8.97, 2.59, 6.78], [-8.97, 7.77, 7.48], [-6.73, 1.3, 8.48], [-8.97, 7.77, 10.28], [-6.73, 1.29, 11.22], [-8.97, 2.59, 12.12], [-6.73, 1.29, 13.95], [-8.97, 2.59, 14.87], [-8.97, 0.0, 15.78], [-8.97, 2.59, 17.61], [-8.97, 0.0, 18.53], [-6.73, 1.29, 19.44], [-8.97, 0.0, 21.28], [-6.73, 1.29, 22.19], [-8.97, 2.59, 23.11], [-6.73, 1.29, 24.94], [-8.97, 2.59, 25.86], [-8.98, 0.01, 26.84], [-8.98, 2.6, 28.66], [-8.96, 0.02, 29.69], [-6.66, 1.35, 30.4], [-11.21, 6.47, 6.78], [-11.21, 3.88, 7.48], [-8.97, 5.18, 8.48], [-11.21, 3.88, 10.28], [-8.97, 5.18, 11.22], [-11.21, 6.47, 12.12], [-8.97, 5.18, 13.95], [-11.21, 6.47, 14.87], [-11.21, 3.88, 15.78], [-11.21, 6.47, 17.61], [-11.21, 3.88, 18.53], [-8.97, 5.18, 19.44], [-11.21, 3.88, 21.28], [-8.97, 5.18, 22.19], [-11.21, 6.47, 23.11], [-8.97, 5.18, 24.94], [-11.21, 6.49, 25.87], [-11.21, 3.91, 26.82], [-11.19, 6.49, 28.71], [-11.21, 3.91, 29.58], [-8.93, 5.13, 30.48], [-4.49, 2.59, 6.78], [-4.49, 7.77, 7.48], [-2.24, 1.3, 8.48], [-4.48, 7.77, 10.28], [-2.24, 1.29, 11.22], [-4.48, 2.59, 12.12], [-2.24, 1.29, 13.95], [-4.48, 2.59, 14.87], [-4.48, 0.0, 15.78], [-4.48, 2.59, 17.61], [-4.48, 0.0, 18.53], [-2.24, 1.29, 19.44], [-4.48, 0.0, 21.28], [-2.24, 1.29, 22.19], [-4.48, 2.59, 23.11], [-2.24, 1.29, 24.94], [-4.49, 2.57, 25.81], [-4.48, 7.74, 26.77], [-4.5, 2.57, 28.55], [-4.47, 7.73, 29.55], [-2.26, 1.29, 30.29], [-6.73, 6.47, 6.78], [-6.73, 3.88, 7.48], [-4.48, 5.18, 8.48], [-6.73, 3.88, 10.28], [-4.48, 5.18, 11.22], [-6.73, 6.47, 12.12], [-4.48, 5.18, 13.95], [-6.73, 6.47, 14.87], [-6.73, 3.88, 15.78], [-6.73, 6.47, 17.61], [-6.73, 3.88, 18.53], [-4.48, 5.18, 19.44], [-6.73, 3.88, 21.28], [-4.48, 5.18, 22.19], [-6.73, 6.47, 23.11], [-4.48, 5.18, 24.94], [-6.74, 6.48, 25.85], [-6.73, 3.89, 26.77], [-6.76, 6.47, 28.65], [-6.71, 3.88, 29.49], [-4.48, 5.13, 30.28], [-0.0, 2.59, 6.78], [-0.0, 7.77, 7.48], [-11.21, 1.3, 8.48], [-13.45, 7.77, 10.28], [-11.21, 1.29, 11.22], [0.0, 2.59, 12.12], [-11.21, 1.29, 13.95], [0.0, 2.59, 14.87], [0.0, 0.0, 15.78], [0.0, 2.59, 17.61], [0.0, 0.0, 18.53], [-11.21, 1.29, 19.44], [0.0, 0.0, 21.28], [-11.21, 1.29, 22.19], [0.0, 2.59, 23.11], [-11.21, 1.29, 24.94], [-13.45, 2.59, 25.85], [-13.45, 7.77, 26.81], [-13.43, 2.58, 28.62], [-0.01, 7.75, 29.62], [-11.24, 1.36, 30.48], [-2.24, 6.47, 6.78], [-2.24, 3.88, 7.48], [-13.45, 5.18, 8.48], [-2.24, 3.88, 10.28], [-13.45, 5.18, 11.22], [-2.24, 6.47, 12.12], [0.0, 5.18, 13.95], [-2.24, 6.47, 14.87], [-2.24, 3.88, 15.78], [-2.24, 6.47, 17.61], [-2.24, 3.88, 18.53], [0.0, 5.18, 19.44], [-2.24, 3.88, 21.28], [0.0, 5.18, 22.19], [-2.24, 6.47, 23.11], [0.0, 5.18, 24.94], [-2.24, 6.47, 25.84], [-2.25, 3.86, 26.76], [-2.22, 6.44, 28.6], [-2.27, 3.84, 29.49], [-0.04, 5.13, 30.39], [-7.88, 1.81, 57.99], [-5.23, 4.82, 57.98], [-3.31, 4.76, 56.52], [-3.06, 1.87, 56.51], [-6.56, 7.2, 56.39], [-6.55, 3.32, 56.68], [-5.1, 2.0, 55.22], [-8.0, 4.62, 55.22], [-4.59, 5.84, 54.2], [-8.52, 0.79, 54.19], [-6.52, 0.92, 52.82], [-6.58, 5.7, 52.82], [-3.19, 3.31, 52.83], [-3.19, 7.2, 52.8], [-8.54, 5.85, 51.37], [-4.57, 0.77, 51.37], [-7.93, 1.97, 50.53], [-5.17, 4.66, 50.53], [-3.18, 4.79, 49.1], [-3.19, 1.83, 49.1], [-6.55, 7.2, 49.1], [-6.55, 3.31, 49.1], [-5.17, 1.97, 47.68], [-7.93, 4.66, 47.67], [-4.57, 5.85, 46.83], [-8.54, 0.78, 46.83], [-6.55, 0.91, 45.41], [-6.55, 5.72, 45.41], [-3.19, 3.31, 45.4], [-3.19, 7.2, 45.41], [-8.54, 5.85, 43.98], [-4.57, 0.77, 43.98], [-7.93, 1.97, 43.14], [-5.17, 4.66, 43.14], [-3.18, 4.79, 41.71], [-3.19, 1.83, 41.71], [-6.55, 7.2, 41.71], [-6.55, 3.31, 41.71], [-5.17, 1.97, 40.28], [-7.93, 4.66, 40.28], [-4.57, 5.85, 39.44], [-8.54, 0.78, 39.44], [-6.54, 0.98, 38.03], [-6.55, 5.74, 38.07], [-3.2, 3.32, 37.91], [-3.19, 7.2, 38.0], [-8.5, 5.84, 36.65], [-4.56, 0.81, 36.6], [-7.85, 2.15, 35.74], [-5.01, 4.7, 35.3], [-3.07, 4.76, 33.89], [-3.33, 1.8, 33.86], [-6.6, 7.28, 34.48], [-6.66, 3.42, 33.97], [-5.41, 1.75, 32.64], [-8.2, 5.11, 32.91], [-1.15, 1.81, 57.99], [-11.95, 4.82, 57.98], [-10.04, 4.76, 56.52], [-9.78, 1.87, 56.51], [-13.28, 7.2, 56.39], [-13.28, 3.32, 56.68], [-11.83, 2.0, 55.22], [-1.27, 4.62, 55.22], [-11.31, 5.84, 54.2], [-1.79, 0.79, 54.19], [-13.24, 0.92, 52.82], [-13.31, 5.7, 52.82], [-9.92, 3.31, 52.83], [-9.91, 7.2, 52.8], [-1.81, 5.85, 51.37], [-11.29, 0.77, 51.37], [-1.2, 1.97, 50.53], [-11.9, 4.66, 50.53], [-9.91, 4.79, 49.1], [-9.92, 1.83, 49.1], [-13.28, 7.2, 49.1], [-13.28, 3.31, 49.1], [-11.9, 1.97, 47.68], [-1.2, 4.66, 47.67], [-11.29, 5.85, 46.83], [-1.81, 0.78, 46.83], [-13.28, 0.91, 45.41], [-13.28, 5.72, 45.41], [-9.92, 3.31, 45.4], [-9.91, 7.2, 45.41], [-1.81, 5.85, 43.98], [-11.29, 0.77, 43.98], [-1.2, 1.97, 43.14], [-11.9, 4.66, 43.14], [-9.91, 4.79, 41.71], [-9.92, 1.83, 41.71], [-13.28, 7.2, 41.71], [-13.28, 3.31, 41.71], [-11.9, 1.97, 40.28], [-1.2, 4.66, 40.28], [-11.29, 5.85, 39.44], [-1.81, 0.78, 39.44], [-13.27, 0.89, 38.08], [-13.3, 5.65, 38.05], [-9.9, 3.31, 38.03], [-9.92, 7.2, 38.03], [-1.82, 5.81, 36.6], [-11.32, 0.79, 36.65], [-1.41, 1.92, 35.33], [-11.95, 4.49, 35.79], [-10.0, 4.84, 34.45], [-9.81, 1.84, 34.42], [-13.24, 7.11, 34.5], [-13.17, 3.19, 34.09], [-11.68, 1.56, 32.97], [-0.93, 4.83, 32.77]], "largest_force_eV_per_A": 0.056}, "notes_on_the_results": {"warnings": ["In r²SCAN's narrower gaps the two crystals' bands overlap, so charge that passes between them may make the offsets too small."]}, "run_times": ["structure search with the learned potential PET-MAD and D3 (238 atoms): 321 s on 16 vCPUs (AMD EPYC).", "r²SCAN+rVV10 potentials and edges of a bulk crystal in our DFT code, 2 runs (3 to 8 atoms): 4 to 7 s each on 16 vCPUs (AMD EPYC).", "HSE06 band edges of a bulk crystal in our DFT code, 2 runs (3 to 8 atoms): 9 s each on 16 vCPUs (AMD EPYC).", "r²SCAN+rVV10 relaxation of a slab in our DFT code, 3 runs (112 to 238 atoms): 102 to 1,251 s each on 16 vCPUs (Intel Xeon).", "r²SCAN+rVV10 single point of a slab in our DFT code (238 atoms): 445 s on 60 vCPUs (Intel Xeon).", "r²SCAN+rVV10 single point of a slab in our DFT code, 2 runs (112 to 126 atoms): 140 to 224 s each on 16 vCPUs (Intel Xeon)."]}